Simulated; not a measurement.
{"title": "He dissolved in TiAl₃, between its sites and at its vacancies", "series": ["He in intermetallic compounds, at vacancies", "He in intermetallic compounds, between the sites", "Light impurities in TiAl₃, at Al vacancies", "Light impurities in TiAl₃, at Ti vacancies", "Light impurities in TiAl₃, between the sites"], "method": "Plane-wave PAW DFT in VASP 6.6.1, in a neutral periodic cell of the ideal crystal, of fixed size, with no spin–orbit coupling. The supercells have no spin, though PBEsol tested the guest's main structures for a moment. The learned potentials PET-MAD-S 1.6 and PET-OMAD-S 1.0 proposed structures and shaped the optimiser's steps, and give none of the values. r²SCAN relaxed them with quicker settings: a coarse 2×2×2 k-mesh, a smearing of 0.2 eV, a cutoff of 400 eV, and softer PAW datasets, some with fewer semicore shells. Those also gave the guest's force constants, by central differences with the host held still. Its final energies are single points at 500 eV, with the recommended or harder datasets, on a 5×5×4 mesh in the coarse mesh's density (Harris's energy), extrapolated from a smearing of 0.1 eV to none. For those each structure was given any symmetry that it had within 0.1 Å, and stretched to those datasets' lattice, which was relaxed at 800 eV. r²SCAN+rVV10, PBEsol and RPBE gave single points at those structures on the coarse mesh, stretched to each one's own lattice (for r²SCAN+rVV10 only to first order, by the pressure), and take r²SCAN's correction for the mesh and its force constants. Each relaxed its own gases and elements.", "search": "Each potential relaxed the guest from starts all over the crystal and within 2.8 Å of each vacancy, and shook the lowest forms. Forms with a neighbour of another element in the vacancy, and the guest at that neighbour's site, were also sought. r²SCAN screened the unlike low ones by single points, and relaxed the likeliest. A lower form can be missed, and the guest meets no other defect or guest. Twenty random cases were searched again, harder and from another seed but with the same potentials. They gave no lower interstitial, and one trap that was 0.04 eV lower. ", "definitions": "A solution energy is that of putting one guest atom in the crystal, in the lowest form found, and is positive where that costs energy. It's static unless it has the zero-point energies, of the guest and the gas alone. At a vacancy the guest may take the empty site or lie beside it, and the removed atom joins its own pure element (face-centred cubic Al; hexagonal close-packed Ti), so those energies are lower in a crystal that is poor in that element, and the sites are not for one equilibrium. A binding energy is that gained when an interstitial guest meets a vacancy that is already there. A solubility is the guests per host atom in equilibrium with 1 bar of each named gas, for an ideal gas and guests that don't meet. Above about −2 it only says how far the guest's activity must fall for the solution to be dilute, and any compound that the guest forms with the host would cap it. Values at a temperature count the guest's own harmonic vibrations and its equivalent places, but not the host's vibrations, expansion, melting or changes of phase, which can be worth a decade or two. A relaxation volume is the defect's swelling of the crystal at a fixed shape: the rise in the cell's pressure times its volume, over the bulk modulus for an even scaling of the perfect crystal. A free crystal's can differ much where the crystal is anisotropic or its atoms shift under pressure, and a small one even in sign. The strain energy is roughly what the even swelling would release, and hasn't been taken off.", "known_errors": "We found no sound measurement for this sort of guest and host, so these values are unchecked. In tests, a still finer mesh moved solution and binding energies by up to 0.07 eV (6%) in eight cases, harder datasets at 600 eV by up to 0.04 eV (1%) in six, and a self-consistent density moved five solution energies by up to 0.03 eV (1%). Seventeen metals' vacancies were within 3% of a second program's. The fine mesh's own correction can be 0.6 eV (20 to 60%), so the other methods, which borrow it, aren't wholly independent. The cell's size wasn't tested. Relaxation volumes come from the coarse mesh, and were up to 12% off for five interstitials, and probably about 20% for copper's vacancy, though one doubtful test gave 50%.", "host": {"name": "TiAl₃", "structure": "TiAl₃ type", "space_group": "I4/mmm (139)", "r²SCAN lattice constants, Å": [3.824, 3.824, 8.559], "r²SCAN bulk modulus, under a uniform stretch with no relaxation, GPa": 115, "supercell": "108 sites, about 11 Å or more from their images", "formation energy, eV per atom": {"r²SCAN": -0.44, "r²SCAN+rVV10": -0.44, "PBEsol": -0.4, "RPBE": -0.39}, "r²SCAN mean Bader charges, e": {"Ti": 0.91, "Al": -0.31}}, "forms": {"as an interstitial": {"solution energy, eV": {"from He gas": {"static": {"r²SCAN": 3.5, "r²SCAN+rVV10": 3.48, "PBEsol": 3.19, "RPBE": 3.48}, "with zero-point energies": {"r²SCAN": 3.61, "r²SCAN+rVV10": 3.59, "PBEsol": 3.3, "RPBE": 3.59}}}, "agreement": "r²SCAN, r²SCAN+rVV10, PBEsol and RPBE put the static solution energy from He gas from 3.19 to 3.50 eV, a spread of 9% of r²SCAN's value.", "log₁₀ of the solubility in this form": {"under He": {"100 °C": {"r²SCAN": -54.6, "r²SCAN+rVV10": -54.3, "PBEsol": -50.4, "RPBE": -54.4}, "400 °C": {"r²SCAN": -33.2, "r²SCAN+rVV10": -33.1, "PBEsol": -30.9, "RPBE": -33.1}, "800 °C": {"r²SCAN": -23.3, "r²SCAN+rVV10": -23.2, "PBEsol": -21.8, "RPBE": -23.2}}}, "r²SCAN's lowest form": {"form": "The guest lies 1.65 Å from the nearest site, which is one of Ti.", "guest's nearest atoms' distances, Å": {"Ti": [1.74], "Al": [2.2, 2.2, 2.2, 2.2]}, "guest's Bader charge, e": -0.24, "guest's Bader volume, Å³": 4.7, "quanta of the guest's vibrations, meV": [56, 56, 106], "relaxation volume, Å³": 7.3, "strain energy of the fixed cell, eV": 0.01, "atoms around the guest (x y z from it, Å)": "Ti 0.00 0.00 -1.74; Al 0.00 -2.13 0.55; Al 2.13 0.00 0.55; Al -2.13 0.00 0.55; Al 0.00 2.13 0.55; Al 0.00 0.00 2.65; Al 1.91 -1.91 -1.63; Al -1.91 -1.91 -1.63; Al 1.91 1.91 -1.63; Al -1.91 1.91 -1.63"}}, "at the Al vacancy": {"site": "Al has 2 kinds of site, and its lowest vacancy found is on the Wyckoff site 2b with or without the guest.", "lone vacancy's formation energy, eV": {"r²SCAN": 2.55, "r²SCAN+rVV10": 2.61, "PBEsol": 2.56, "RPBE": 2.29}, "solution energy, with the making of the vacancy, eV": {"from He gas": {"static": {"r²SCAN": 3.48, "r²SCAN+rVV10": 3.51, "PBEsol": 3.39, "RPBE": 3.3}, "with zero-point energies": {"r²SCAN": 3.54, "r²SCAN+rVV10": 3.57, "PBEsol": 3.45, "RPBE": 3.36}}}, "binding energy, eV": {"static": {"r²SCAN": 2.57, "r²SCAN+rVV10": 2.58, "PBEsol": 2.35, "RPBE": 2.47}, "with zero-point energies": {"r²SCAN": 2.62, "r²SCAN+rVV10": 2.63, "PBEsol": 2.4, "RPBE": 2.52}}, "agreement": "r²SCAN, r²SCAN+rVV10, PBEsol and RPBE put the static binding energy from 2.35 to 2.58 eV, a spread of 9% of r²SCAN's value.", "log₁₀ of the vacancies per host atom that would trap half of the guests": {"100 °C": {"r²SCAN": -36.0, "r²SCAN+rVV10": -36.1, "PBEsol": -33.0, "RPBE": -34.6}, "400 °C": {"r²SCAN": -20.4, "r²SCAN+rVV10": -20.4, "PBEsol": -18.7, "RPBE": -19.6}, "800 °C": {"r²SCAN": -13.2, "r²SCAN+rVV10": -13.2, "PBEsol": -12.1, "RPBE": -12.7}}, "in r²SCAN": {"form": "The guest is on a site of Al, 0.0 Å from its centre.", "guest's nearest atoms' distances, Å": {"Ti": [2.73, 2.73, 2.73, 2.73], "Al": [2.89, 2.89, 2.89, 2.89, 2.89, 2.89, 2.89, 2.89]}, "guest's Bader charge, e": -0.11, "guest's Bader volume, Å³": 6.4, "quanta of the guest's vibrations, meV": [33, 33, 52], "relaxation volume, Å³": 0.5, "strain energy of the fixed cell, eV": 0.0, "atoms around the guest (x y z from it, Å)": "Ti 1.93 -1.93 0.00; Ti -1.93 -1.93 0.00; Ti 1.93 1.93 0.00; Ti -1.93 1.93 0.00; Al 0.00 -1.93 -2.15; Al 1.93 0.00 -2.15; Al -1.93 0.00 -2.15; Al 0.00 1.93 -2.15; Al -1.93 0.00 2.15; Al 1.93 0.00 2.15; Al 0.00 1.93 2.15; Al 0.00 -1.93 2.15"}}, "at the Ti vacancy": {"lone vacancy's formation energy, eV": {"r²SCAN": 2.73, "r²SCAN+rVV10": 2.78, "PBEsol": 2.59, "RPBE": 2.4}, "solution energy, with the making of the vacancy, eV": {"from He gas": {"static": {"r²SCAN": 3.7, "r²SCAN+rVV10": 3.72, "PBEsol": 3.41, "RPBE": 3.4}, "with zero-point energies": {"r²SCAN": 3.78, "r²SCAN+rVV10": 3.8, "PBEsol": 3.49, "RPBE": 3.48}}}, "binding energy, eV": {"static": {"r²SCAN": 2.52, "r²SCAN+rVV10": 2.54, "PBEsol": 2.36, "RPBE": 2.48}, "with zero-point energies": {"r²SCAN": 2.55, "r²SCAN+rVV10": 2.56, "PBEsol": 2.39, "RPBE": 2.51}}, "agreement": "r²SCAN, r²SCAN+rVV10, PBEsol and RPBE put the static binding energy from 2.36 to 2.54 eV, a spread of 7% of r²SCAN's value.", "log₁₀ of the vacancies per host atom that would trap half of the guests": {"100 °C": {"r²SCAN": -34.9, "r²SCAN+rVV10": -35.0, "PBEsol": -32.6, "RPBE": -34.3}, "400 °C": {"r²SCAN": -19.6, "r²SCAN+rVV10": -19.7, "PBEsol": -18.3, "RPBE": -19.2}, "800 °C": {"r²SCAN": -12.5, "r²SCAN+rVV10": -12.6, "PBEsol": -11.7, "RPBE": -12.3}}, "in r²SCAN": {"form": "The guest is on a site of Ti, 0.0 Å from its centre.", "guest's nearest atoms' distances, Å": {"Al": [2.63, 2.63, 2.63, 2.63, 2.92, 2.92, 2.92, 2.92, 2.92, 2.92, 2.92, 2.92]}, "guest's Bader charge, e": -0.12, "guest's Bader volume, Å³": 6.2, "quanta of the guest's vibrations, meV": [52, 55, 55], "relaxation volume, Å³": 0.9, "strain energy of the fixed cell, eV": 0.0, "atoms around the guest (x y z from it, Å)": "Al -1.86 1.86 0.00; Al 1.86 1.86 0.00; Al -1.86 -1.86 0.00; Al 1.86 -1.86 0.00; Al -1.97 0.00 -2.16; Al 1.97 0.00 -2.16; Al 0.00 1.97 -2.16; Al 0.00 -1.97 -2.16; Al 0.00 1.97 2.16; Al 0.00 -1.97 2.16; Al -1.97 0.00 2.16; Al 1.97 0.00 2.16"}}}, "run_times": ["a perfect crystal, relaxed in r²SCAN in VASP, 4 runs (1 to 4 atoms): 50 to 917 s each on 32 vCPUs (AMD EPYC, Intel Xeon).", "a perfect crystal, relaxed in PBEsol in VASP, 3 runs (1 to 4 atoms): 27 to 326 s each on 32 vCPUs (AMD EPYC).", "a perfect crystal, relaxed in RPBE in VASP, 3 runs (1 to 4 atoms): 27 to 406 s each on 32 vCPUs (AMD EPYC).", "a perfect crystal, relaxed in r²SCAN+rVV10 in VASP, 3 runs (1 to 4 atoms): 52 to 873 s each on 32 vCPUs (AMD EPYC).", "a reference gas, relaxed in r²SCAN in VASP, with its vibrations (1 atoms): 48 s on 16 vCPUs (AMD EPYC).", "a reference gas, relaxed in PBEsol in VASP, with its vibrations (1 atoms): 33 s on 16 vCPUs (AMD EPYC).", "a reference gas, relaxed in RPBE in VASP, with its vibrations (1 atoms): 43 s on 16 vCPUs (AMD EPYC).", "a reference gas, relaxed in r²SCAN+rVV10 in VASP, with its vibrations (1 atoms): 65 s on 16 vCPUs (AMD EPYC).", "single points in r²SCAN and r²SCAN+rVV10 in VASP, with Bader charges by critic2, and r²SCAN's levels on the fine mesh, 12 runs (107 to 109 atoms): 2,995 to 4,946 s each on 32 vCPUs (AMD EPYC, Intel Xeon).", "a PBEsol single point in VASP, on the coarse mesh, 12 runs (107 to 109 atoms): 360 to 1,129 s each on 16 vCPUs (AMD EPYC, Intel Xeon).", "a RPBE single point in VASP, on the coarse mesh, 12 runs (107 to 109 atoms): 467 to 962 s each on 16 vCPUs (AMD EPYC, Intel Xeon).", "a search for forms and paths with the learned potential PET-MAD-S 1.6, which only proposes structures (109 atoms): 613 s on 8 vCPUs (AMD EPYC).", "a search for forms and paths with the learned potential PET-OMAD-S 1.0, which only proposes structures (109 atoms): 419 s on 8 vCPUs (AMD EPYC).", "the choice of the next runs, with any further paths from the learned potential PET-MAD-S 1.6, 8 runs: 2 to 38 s each on 4 vCPUs (AMD EPYC, Intel Xeon).", "a r²SCAN single point in VASP, to screen a proposed structure, 28 runs (107 to 109 atoms): 339 to 1,530 s each on 16 vCPUs (AMD EPYC, Intel Xeon).", "a r²SCAN relaxation in VASP, with the guest's force constants, 7 runs (108 to 109 atoms): 987 to 7,904 s each on 32 vCPUs (AMD EPYC).", "a r²SCAN search for a saddle in VASP, with the guest's force constants and a descent to its ends, 8 runs (109 atoms): 1,570 to 8,867 s each on 32 vCPUs (AMD EPYC, Intel Xeon).", "a r²SCAN search for a saddle in VASP, from an elastic band, with the guest's force constants and a descent to its ends, 2 runs (109 atoms): 4,006 to 6,975 s each on 32 vCPUs (AMD EPYC).", "PBEsol single points in VASP, with and without spin, 4 runs (108 to 109 atoms): 859 to 1,475 s each on 16 vCPUs (AMD EPYC, Intel Xeon).", "a search for single sites' forms with the learned potential PET-MAD-S 1.6, which only proposes structures, 2 runs (107 atoms): 213 to 386 s each on 4 vCPUs (AMD EPYC).", "a search for single sites' forms with the learned potential PET-OMat-S 1.0, which only proposes structures, 2 runs (107 atoms): 177 to 222 s each on 4 vCPUs (AMD EPYC).", "a r²SCAN relaxation in VASP, 3 runs (107 atoms): 594 to 617 s each on 32 vCPUs (AMD EPYC, Intel Xeon).", "a search for the guest's forms at a vacancy with the learned potential PET-MAD-S 1.6, which only proposes structures, 4 runs (108 atoms): 112 to 329 s each on 8 vCPUs (AMD EPYC, Intel Xeon).", "a search for the guest's forms at a vacancy with the learned potential PET-OMAD-S 1.0, which only proposes structures, 2 runs (108 atoms): 73 to 135 s each on 8 vCPUs (AMD EPYC, Intel Xeon)."]}